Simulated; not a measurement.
{"formula": "CsHgAsO4", "space_group": "P-1", "property": "band gap", "method": {"name": "HSE06, without phonons or spin–orbit coupling, but for the values that name the coupling", "program": "dft", "known_error": "In our tests on 150 semiconductors to which it gave 1 to 4 eV, HSE06 missed the measured gap by 0.3 eV on average, and was up to about 1 eV too narrow in ionic ones."}, "notes": ["The change that spin–orbit coupling makes to the gap is from HSE06 made self-consistent with it.", "Coordinates of k are in the reciprocal axes of the conventional cell."], "structure": {"cell": {"a": 5.826, "b": 6.299, "c": 7.86, "alpha": 85.96, "beta": 73.93, "gamma": 86.19}, "sites": [["Cs", "2i", 0.1992, 0.25, 0.0689], ["Hg", "2i", 0.2664, 0.2052, 0.5474], ["As", "2i", 0.2754, 0.7075, 0.3288], ["O", "2i", 0.0541, 0.7323, 0.5256], ["O", "2i", 0.1539, 0.765, 0.1611], ["O", "2i", 0.4358, 0.4761, 0.3154], ["O", "2i", 0.4717, 0.906, 0.3271]], "relaxed_in": "r²SCAN", "starting_structure": "a guess, made by putting other elements into another crystal's structure, and relaxing or resizing it with learned potentials"}, "values": {"band_gap_eV": 3.5, "gap_type": "indirect", "valence_top_at": "zone-boundary point k = (0, 0.5, 0.5)", "conduction_bottom_at": "Γ", "least_direct_gap_eV": 3.66, "least_direct_gap_at": "Γ", "band_gap_with_spin_orbit_eV": 3.48, "least_direct_gap_with_spin_orbit_eV": 3.64}, "ground_state": {"method": "r²SCAN", "program": "dft", "energy_above_hull_meV_per_atom": 0, "band_gap_eV": 2.44, "band_gap_with_spin_orbit_eV": 2.43, "magnetic_order": "none"}, "run_times": {"this_property": ["HSE06 single point with band energies, 2 runs (14 atoms): 11 s (18 k-points, bands at 1 k-point) and 29 s (36 k-points, bands at 4 k-points) on 16 vCPUs (Intel Xeon).", "HSE06+SOC single point with band energies (14 atoms, 18 k-points, bands at 1 k-point): 2.7 min on 16 vCPUs (Intel Xeon).", "Together these used 54 vCPU-minutes."]}}